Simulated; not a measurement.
{"series": "Wet etching by OH⁻ with N(CH₃)₄⁺, with 3 further water molecules: Si–H, with F or GeH₃ on the centre", "what_changes": "the number of GeH₃ groups on the centre", "about": "These values are gathered from the members' own records, and the series may have further members that aren't given here. A pair of members is compared in the methods that have both. The methods disagree on it if two put it in opposite orders, each by more than any stated margin, and it's otherwise too close to tell if one is within that margin. Signs are counted likewise. A percentage is null where the mean size is within the margin. Agreement between methods doesn't show that they're right.", "quantities": [{"quantity": "the free-energy barrier at 25 °C, in kJ/mol, as the largest rise from the separate reactants, their complex or an intermediate", "methods_and_checks": ["Each cluster is a free molecule, whose name gives the bond that breaks after a dash, or as atoms 1 and 2 of its SMILES, and one step's rate isn't a film's etch rate. The functionals' values are def2-TZVPD single points by PySCF 2.15.1, in SMD water unless another continuum is named, on B3LYP-D4's structures, which a learned potential proposed, and with B3LYP-D4's vibrations. Any CCSD(T) is Psi4 1.11's DLPNO, with MP2's correction to the basis limit and ωB97M-V's solvation. The separate reactants are the cluster alone, and the etchant with its waters, each at 1 mol/L but for water, which is pure. Every method's barrier is along the path whose top is the lowest found by ωB97M-V, though it may start from a minimum beside that path, and every method's highest free energy is on that same path, which needn't be the lowest by the other methods. These calculations missed their check against measurements. ωB97M-V's barriers are 13 kJ/mol (17%) off on average for molecules in water, and order 49 of 53 clearly different pairs rightly, but its differences are about as far off as the measured ones are large. Against films' etch rates it's 27 kJ/mol (30%) off for Si, Ge and their compounds, and 44 (54%) too low for metals' oxides. It orders only 24 of 35 clear pairs of films rightly, and wrongly makes nitride faster than silica in dilute HF, and Ge slower than Si in H₂O₂.", "Water's own path also runs in such a bath, so a barrier above water's doesn't mean that this etchant slows the step.", "The etchant's parts start together, and the cost of bringing them together from a dilute bath is left out."], "members": [{"member": "SiF₃–H", "note": "Associative. Its zero leaves out the coming together of C₄H₁₂N⁺ and OH⁻ from a dilute bath, whose free energy is +6 kJ/mol by ωB97M-V at 1 mol/L, from three waters round each. Its record lists a doubt.", "ωB97M-V": 101.0, "PBE0-D3(BJ)": 93.9, "r²SCAN-D4": 81.1, "LC-ωPBE-D3(BJ)": 98.8, "ωB97M-V in C-PCM": 110.2}, {"member": "Si(GeH₃)₃–H", "note": "Associative. Its zero leaves out the coming together of C₄H₁₂N⁺ and OH⁻ from a dilute bath, whose free energy is +6 kJ/mol by ωB97M-V at 1 mol/L, from three waters round each.", "ωB97M-V": 81.4, "PBE0-D3(BJ)": 76.9, "r²SCAN-D4": 74.5, "LC-ωPBE-D3(BJ)": 81.0, "ωB97M-V in C-PCM": 85.5}], "agreement": {"margin": 4.0, "all methods": {"on_each_member's_sign": {"agree": 2, "disagree": 0}, "on_each_pair's_order": {"agree": 1, "disagree": 0}}, "PBE0-D3(BJ) against ωB97M-V": {"on_each_member's_sign": {"agree": 2, "disagree": 0}, "on_each_pair's_order": {"agree": 1, "disagree": 0}, "mean_difference": -5.8, "mean_absolute_difference_as_percent_of_the_mean_size": 6.4, "mean_absolute_difference_in_changes_between_members_as_percent_of_their_mean_size": 13.3}, "r²SCAN-D4 against ωB97M-V": {"on_each_member's_sign": {"agree": 2, "disagree": 0}, "on_each_pair's_order": {"agree": 1, "disagree": 0}, "mean_difference": -13.4, "mean_absolute_difference_as_percent_of_the_mean_size": 14.7, "mean_absolute_difference_in_changes_between_members_as_percent_of_their_mean_size": 66.3}, "LC-ωPBE-D3(BJ) against ωB97M-V": {"on_each_member's_sign": {"agree": 2, "disagree": 0}, "on_each_pair's_order": {"agree": 1, "disagree": 0}, "mean_difference": -1.3, "mean_absolute_difference_as_percent_of_the_mean_size": 1.4, "mean_absolute_difference_in_changes_between_members_as_percent_of_their_mean_size": 9.2}, "ωB97M-V in C-PCM against ωB97M-V": {"on_each_member's_sign": {"agree": 2, "disagree": 0}, "on_each_pair's_order": {"agree": 1, "disagree": 0}, "mean_difference": 6.65, "mean_absolute_difference_as_percent_of_the_mean_size": 7.3, "mean_absolute_difference_in_changes_between_members_as_percent_of_their_mean_size": 26.0}}}, {"quantity": "the path's highest free energy above the separate reactants at 25 °C, in kJ/mol", "methods_and_checks": ["Each cluster is a free molecule, whose name gives the bond that breaks after a dash, or as atoms 1 and 2 of its SMILES, and one step's rate isn't a film's etch rate. The functionals' values are def2-TZVPD single points by PySCF 2.15.1, in SMD water unless another continuum is named, on B3LYP-D4's structures, which a learned potential proposed, and with B3LYP-D4's vibrations. Any CCSD(T) is Psi4 1.11's DLPNO, with MP2's correction to the basis limit and ωB97M-V's solvation. The separate reactants are the cluster alone, and the etchant with its waters, each at 1 mol/L but for water, which is pure. Every method's barrier is along the path whose top is the lowest found by ωB97M-V, though it may start from a minimum beside that path, and every method's highest free energy is on that same path, which needn't be the lowest by the other methods. These calculations missed their check against measurements. ωB97M-V's barriers are 13 kJ/mol (17%) off on average for molecules in water, and order 49 of 53 clearly different pairs rightly, but its differences are about as far off as the measured ones are large. Against films' etch rates it's 27 kJ/mol (30%) off for Si, Ge and their compounds, and 44 (54%) too low for metals' oxides. It orders only 24 of 35 clear pairs of films rightly, and wrongly makes nitride faster than silica in dilute HF, and Ge slower than Si in H₂O₂.", "Water's own path also runs in such a bath, so a barrier above water's doesn't mean that this etchant slows the step.", "The etchant's parts start together, and the cost of bringing them together from a dilute bath is left out."], "members": [{"member": "SiF₃–H", "ωB97M-V": 25.3, "PBE0-D3(BJ)": 28.0, "r²SCAN-D4": 23.5, "LC-ωPBE-D3(BJ)": 28.4, "ωB97M-V in C-PCM": 28.2}, {"member": "Si(GeH₃)₃–H", "ωB97M-V": 81.4, "PBE0-D3(BJ)": 76.9, "r²SCAN-D4": 74.5, "LC-ωPBE-D3(BJ)": 81.0, "ωB97M-V in C-PCM": 85.5}], "agreement": {"margin": 4.0, "all methods": {"on_each_member's_sign": {"agree": 2, "disagree": 0}, "on_each_pair's_order": {"agree": 1, "disagree": 0}}, "PBE0-D3(BJ) against ωB97M-V": {"on_each_member's_sign": {"agree": 2, "disagree": 0}, "on_each_pair's_order": {"agree": 1, "disagree": 0}, "mean_difference": -0.9, "mean_absolute_difference_as_percent_of_the_mean_size": 6.7, "mean_absolute_difference_in_changes_between_members_as_percent_of_their_mean_size": 12.8}, "r²SCAN-D4 against ωB97M-V": {"on_each_member's_sign": {"agree": 2, "disagree": 0}, "on_each_pair's_order": {"agree": 1, "disagree": 0}, "mean_difference": -4.35, "mean_absolute_difference_as_percent_of_the_mean_size": 8.2, "mean_absolute_difference_in_changes_between_members_as_percent_of_their_mean_size": 9.1}, "LC-ωPBE-D3(BJ) against ωB97M-V": {"on_each_member's_sign": {"agree": 2, "disagree": 0}, "on_each_pair's_order": {"agree": 1, "disagree": 0}, "mean_difference": 1.35, "mean_absolute_difference_as_percent_of_the_mean_size": 3.3, "mean_absolute_difference_in_changes_between_members_as_percent_of_their_mean_size": 6.2}, "ωB97M-V in C-PCM against ωB97M-V": {"on_each_member's_sign": {"agree": 2, "disagree": 0}, "on_each_pair's_order": {"agree": 1, "disagree": 0}, "mean_difference": 3.5, "mean_absolute_difference_as_percent_of_the_mean_size": 6.6, "mean_absolute_difference_in_changes_between_members_as_percent_of_their_mean_size": 2.1}}}]}